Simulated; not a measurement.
{"formula": "FeNiPd4", "space_group": "Cmmm", "property": "Bader charges", "method": {"name": "r²SCAN, with Bader's analysis of the density", "program": "our DFT code", "known_error": "In our tests on over 100 crystals, our DFT code's and VASP's mean charges of an element differed by 0.01 e in the median, and by about 0.3 e at most, in perchlorates, where our DFT code's match a calculation with all the electrons."}, "notes": ["A Bader charge is not an oxidation state: in a salt it's usually smaller, and in an alloy it also counts how the atoms share the space.", "Our own script averages the atoms' charges, and gives any maximum of the density on a bond between two like atoms of a non-metal or metalloid to those atoms.", "Electrons between the atoms, as in an electride, count as an atom's unless the density has a maximum there.", "The remaining notes are on the crystal's structure and ground state.", "r²SCAN can give a metal moments that are too large, or that the real one lacks, and can choose the wrong order."], "structure": {"cell": {"a": 3.888, "b": 10.988, "c": 3.889}, "sites": [["Fe", "2a", 0, 0, 0], ["Ni", "2c", 0.5, 0, 0.5], ["Pd", "4i", 0, 0.344, 0], ["Pd", "4j", 0, 0.1576, 0.5]], "relaxed_in": "r²SCAN", "starting_structure": "a guess, made by putting other elements into another crystal's structure, and relaxing or resizing it with learned potentials"}, "values": {"mean_charges_e": {"Fe": 0.83, "Ni": 0.21, "Pd": -0.26}, "mean_basin_volumes_Å3": {"Fe": 10.1, "Ni": 11.0, "Pd": 15.5}}, "ground_state": {"method": "r²SCAN", "program": "our DFT code", "energy_above_hull_meV_per_atom": 0, "magnetic_order": "ferromagnetic"}, "run_times": {"this_property": ["Our DFT code, r²SCAN single point with Bader charges (6 atoms, 972 k-points, spin-polarised): 93 s on 4 vCPUs (AMD EPYC)."]}}